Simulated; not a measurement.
{"material": "F-43m BP(110) on Pnma SrTa₂O₆(100)", "family": "junctions of semiconductors and insulators", "design": {"substrate": "SrTa2O6", "film": "BP", "fit": 1}, "method": "One abrupt interface between two stoichiometric slabs in vacuum, at 0 K, with the film strained to the substrate. Indices are on the axes of each space group's standard setting. Each crystal was relaxed beforehand in r²SCAN+rVV10 in VASP. The learned potential PET-MAD ranked its faces and endings, and with D3 chose the arrangement, and but for magnetic metals and some other magnets set the film's thinning and inner displacements and each slab's far face, which DFT holds as they are. r²SCAN+rVV10 in our DFT code (PAW, 480 eV, dipole correction) relaxed up to 6 Å on each side of the interface, and the same atoms of each slab alone, for up to three pairs of endings. The values are those of the pair with the highest work of separation less the cost of its two cuts, which is the potential's less what the bare slabs gain in DFT. Band edges are those of the unstrained bulk crystals in HSE06, plus any spin–orbit shift from r²SCAN in VASP, lined up by the atoms' potentials in each slab's middle, and followed to the interface along any field there.", "check_against_measurements": {"summary": "The valence offsets were compared with published measurements on 103 pairs, whatever face was measured, and the conduction offsets on 40, many of them derived from measured gaps. They were 0.91 and 0.93 eV off (root mean square). Half of the valence offsets were within 0.38 eV, but 19 missed by over 1 eV, and the worst by 3.9 eV. Sorted afterwards, those with a face that is said to be made neutral by a partly filled plane, or with a warning of a field, did no better than predicting no change, and those with a gap of over 6 eV were about 1.2 eV off. The work and the dipole are unchecked. About a fifth of the library was added after this comparison: most of its magnets, ordered alloys and semimetals, every crystal of over 24 atoms, and those with Pr, Nd or a noble gas.", "properties": {"valence offset": {"bar": "missed, with a mean error in a change of 0.92 eV, against a bar of 0.35 and 1.76 for predicting no change", "least_change_taken_as_resolved": "0.95 eV"}, "conduction offset": {"bar": "missed, with a mean error in a change of 0.70 eV, against a bar of 0.35 and 1.42 for predicting no change", "least_change_taken_as_resolved": "0.95 eV"}}}, "known_limit": "Our DFT code often warns that a k-mesh, which is shifted off Γ, lacks the crystal's symmetry. For 107 bulk crystals with that warning, the HSE06 gaps were within 0.1 eV of VASP's. Its effect on the slabs is untested.", "warnings": ["Only those faces of SrTa₂O₆ that have small cells were tried, so it may have one of lower energy.", "Nothing tests how far the two crystals would react in time, or whether this interface could be grown. Other faces, endings or oxygen contents can give very different values."], "caution": "Some of these results are doubtful; see the notes after them.", "substrate": {"formula": "SrTa2O6", "space_group": "Pnma", "lattice_lengths_A": [11.004, 7.622, 5.608], "face": "(100)", "cells_in_the_ending": 1, "outer_planes_before_relaxing": "SrO₂, Ta₂O₂ at 1.3 Å, O₂ at 2.1 Å, O₂ at 2.9 Å", "on_the_relaxed_bare_face": "each element's outermost atom lies at a depth of 0.0 Å for O, 0.4 Å for Sr and 1.6 Å for Ta", "hse06_gap_eV": 4.8, "r2scan_rvv10_gap_without_spin_orbit_coupling_eV": 3.81, "spin_orbit_coupling_included": true, "bare_ionisation_energy_eV": 7.84, "bare_electron_affinity_eV": 3.04}, "film": {"formula": "BP", "space_group": "F-43m", "lattice_lengths_A": [4.527, 4.527, 4.527], "face": "(110)", "cells_in_the_ending": 1, "outer_planes_before_relaxing": "BP, BP at 1.6 Å", "on_the_relaxed_bare_face": "each element's outermost atom lies at a depth of 0.0 Å for P and 0.5 Å for B", "note": "The lattice lengths are the unstrained crystal's, and the bare levels the strained film's.", "hse06_gap_eV": 1.95, "r2scan_rvv10_gap_without_spin_orbit_coupling_eV": 1.38, "spin_orbit_coupling_included": false, "bare_ionisation_energy_eV": 6.02, "bare_electron_affinity_eV": 4.07}, "fit": "3 cells of BP(110) on 1 of SrTa₂O₆(100), with [1-1-2] along [001], in 42.7 Å² and 156 atoms; the film is strained by +1.1% and −2.8% in the plane and +0.3% along its normal", "values": {"valence_offset_eV": 3.77, "conduction_offset_eV": 0.92, "work_of_separation_J_per_m2": 1.19, "shortest_distance_across_A": 1.46, "interface_dipole_eV": 1.95, "alignment": "staggered (type II), with the lower conduction edge in SrTa₂O₆ and the higher valence edge in BP"}, "standard_errors": {}, "definitions": {"valence_offset_eV": "The film's valence edge less the substrate's.", "conduction_offset_eV": "The film's conduction edge less the substrate's.", "work_of_separation_J_per_m2": "The energy to part the interface into two relaxed slabs, with the film still strained.", "shortest_distance_across_A": "The shortest distance between an atom of the substrate and one of the film.", "interface_dipole_eV": "How far joining raises the film's levels against the substrate's, from where a common vacuum level puts them."}, "search": ["the learned potential PET-MAD, with D3's dispersion, relaxed 32 placings, and has a work of separation of 1.24 J/m² for this one", "SrTa₂O₆ ends, before relaxing and in one cell of its face, in SrO₂, Ta₂O₂ at 1.3 Å, O₂ at 2.1 Å, O₂ at 2.9 Å", "BP ends, before relaxing and in one cell of its face, in BP, BP at 1.6 Å"], "other_endings": [], "bonding": "shortest distance across 1.46 Å (B–O, the film's atom first); contacts within 1.17 times their covalent radii and 0.7 Å of both atoms' shortest: B–O 4.7 per nm² at 1.46–1.49 Å, B–Sr 2.3 per nm² at 2.89 Å, P–Ta 2.3 per nm² at 2.96 Å, P–Sr 9.4 per nm² at 3.03–3.53 Å", "structure": {"cell_A": [[5.608, 0.0, 0.0], [0.0, 7.622, 0.0], [0.0, 0.0, 57.6]], "symbols": "O O Sr O Ta Ta O O O O O O Ta Ta O Sr O O O O Sr O Ta Ta O O O O O O Ta Ta O Sr O O O O Sr O Ta Ta O O O O O O Ta Ta O Sr O O O O Sr O Ta Ta O O O O O O Ta Ta O Sr O O B P B P B P B P B P B P B P B P B P B P B P B P B P B P B P B P B P B P B P B P B P B P B P B P B P B P B P B P B P B P B P B P B P B P B P B P B P B P B P B P B P B P", "substrate_atoms": 72, "positions_from_the_learned_potential_A": [[3.25, 0.17, 6.77], [3.26, 3.65, 6.78], [4.84, 1.91, 7.17], [1.99, 5.72, 8.22], [2.43, 7.59, 8.36], [2.44, 3.85, 8.36], [2.75, 1.91, 8.73], [0.53, 3.45, 8.74], [0.52, 0.36, 8.74], [3.59, 4.26, 9.84], [3.59, 7.18, 9.84], [0.25, 5.72, 10.5], [5.37, 0.01, 10.5], [5.37, 3.79, 10.5], [4.87, 1.91, 10.67], [2.58, 5.72, 11.7], [1.22, 0.27, 11.8], [1.22, 3.55, 11.8], [4.38, 7.36, 12.34], [4.38, 4.08, 12.34], [3.02, 1.91, 12.51], [0.79, 5.72, 13.5], [0.21, 7.59, 13.64], [0.21, 3.84, 13.64], [5.43, 1.91, 13.69], [2.02, 3.43, 14.41], [2.02, 0.38, 14.41], [4.83, 4.19, 15.23], [4.83, 7.24, 15.23], [2.62, 5.72, 15.96], [3.02, 0.03, 16.01], [3.02, 3.78, 16.01], [3.59, 1.91, 16.14], [0.21, 5.72, 17.14], [1.58, 0.26, 17.31], [1.58, 3.55, 17.31], [4.03, 7.36, 17.84], [4.03, 4.08, 17.84], [5.39, 1.91, 18.01], [2.01, 5.72, 19.0], [2.59, 7.59, 19.14], [2.59, 3.84, 19.14], [2.99, 1.91, 19.19], [0.78, 3.43, 19.92], [0.78, 0.38, 19.92], [3.59, 4.19, 20.74], [3.59, 7.24, 20.74], [0.18, 5.72, 21.46], [5.4, 0.03, 21.51], [5.4, 3.78, 21.51], [4.82, 1.91, 21.65], [2.59, 5.72, 22.64], [1.22, 0.26, 22.81], [1.22, 3.55, 22.81], [4.36, 7.36, 23.38], [4.37, 4.05, 23.37], [3.03, 1.86, 23.58], [0.75, 5.72, 24.47], [0.18, 7.56, 24.68], [0.29, 3.8, 24.56], [5.51, 1.91, 24.68], [2.06, 3.54, 25.38], [1.95, 0.23, 25.55], [5.04, 4.24, 26.29], [4.8, 7.24, 26.3], [2.74, 5.71, 27.07], [3.02, 0.2, 27.12], [3.29, 3.86, 26.82], [3.56, 1.91, 26.68], [0.42, 5.79, 27.99], [1.61, 0.56, 28.4], [3.4, 3.52, 28.63], [3.46, 1.29, 50.35], [1.76, 0.57, 50.83], [0.84, 1.12, 49.09], [4.61, 0.49, 49.07], [3.65, 1.12, 47.46], [1.78, 0.5, 47.47], [0.84, 1.12, 45.86], [4.58, 0.5, 45.86], [3.65, 1.12, 44.26], [1.78, 0.5, 44.26], [0.84, 1.12, 42.65], [4.58, 0.5, 42.65], [3.65, 1.12, 41.05], [1.78, 0.5, 41.05], [0.84, 1.12, 39.44], [4.58, 0.5, 39.44], [3.65, 1.12, 37.84], [1.78, 0.5, 37.84], [0.84, 1.12, 36.23], [4.58, 0.5, 36.23], [3.65, 1.12, 34.61], [1.78, 0.51, 34.61], [0.84, 1.13, 32.99], [4.59, 0.5, 32.99], [3.65, 1.1, 31.35], [1.77, 0.53, 31.37], [0.92, 1.11, 29.61], [4.58, 0.52, 29.6], [5.33, 3.83, 50.35], [3.63, 3.11, 50.83], [2.71, 3.66, 49.09], [0.87, 3.03, 49.07], [5.52, 3.66, 47.46], [3.65, 3.05, 47.47], [2.71, 3.66, 45.86], [0.85, 3.04, 45.86], [5.52, 3.66, 44.26], [3.65, 3.04, 44.26], [2.71, 3.66, 42.65], [0.85, 3.04, 42.65], [5.52, 3.66, 41.05], [3.65, 3.04, 41.05], [2.71, 3.66, 39.44], [0.85, 3.04, 39.44], [5.52, 3.66, 37.84], [3.65, 3.04, 37.84], [2.71, 3.66, 36.23], [0.85, 3.04, 36.23], [5.52, 3.66, 34.63], [3.66, 3.04, 34.63], [2.73, 3.65, 33.02], [0.86, 3.05, 33.02], [5.55, 3.62, 31.38], [3.69, 3.03, 31.42], [2.71, 3.72, 29.89], [0.87, 3.09, 29.72], [1.59, 6.37, 50.35], [5.5, 5.65, 50.83], [4.58, 6.2, 49.09], [2.74, 5.58, 49.07], [1.78, 6.2, 47.46], [5.52, 5.59, 47.47], [4.58, 6.2, 45.86], [2.71, 5.58, 45.86], [1.78, 6.2, 44.26], [5.52, 5.58, 44.26], [4.58, 6.2, 42.65], [2.71, 5.58, 42.65], [1.78, 6.2, 41.05], [5.52, 5.58, 41.05], [4.58, 6.2, 39.44], [2.71, 5.58, 39.44], [1.78, 6.2, 37.84], [5.52, 5.58, 37.84], [4.58, 6.2, 36.23], [2.71, 5.58, 36.23], [1.77, 6.2, 34.66], [5.52, 5.58, 34.65], [4.57, 6.2, 33.06], [2.71, 5.58, 33.09], [1.75, 6.25, 31.55], [5.56, 5.55, 31.48], [4.38, 6.38, 30.25], [2.7, 5.64, 30.02]], "relaxed_positions_A": [[3.25, 0.17, 6.77], [3.26, 3.65, 6.78], [4.84, 1.91, 7.17], [1.99, 5.72, 8.22], [2.43, 7.59, 8.36], [2.44, 3.85, 8.36], [2.75, 1.91, 8.73], [0.53, 3.45, 8.74], [0.52, 0.36, 8.74], [3.59, 4.26, 9.84], [3.59, 7.18, 9.84], [0.25, 5.72, 10.5], [5.37, 0.01, 10.5], [5.37, 3.79, 10.5], [4.87, 1.91, 10.67], [2.58, 5.72, 11.7], [1.22, 0.27, 11.8], [1.22, 3.55, 11.8], [4.38, 7.36, 12.34], [4.38, 4.08, 12.34], [3.02, 1.91, 12.51], [0.79, 5.72, 13.5], [0.21, 7.59, 13.64], [0.21, 3.84, 13.64], [5.43, 1.91, 13.69], [2.02, 3.43, 14.41], [2.02, 0.38, 14.41], [4.83, 4.19, 15.23], [4.83, 7.24, 15.23], [2.62, 5.72, 15.96], [3.02, 0.03, 16.01], [3.02, 3.78, 16.01], [3.59, 1.91, 16.14], [0.21, 5.72, 17.14], [1.58, 0.26, 17.31], [1.58, 3.55, 17.31], [4.03, 7.36, 17.84], [4.03, 4.08, 17.84], [5.39, 1.91, 18.01], [2.01, 5.72, 19.0], [2.59, 7.59, 19.14], [2.59, 3.84, 19.14], [2.99, 1.91, 19.19], [0.78, 3.43, 19.92], [0.78, 0.38, 19.92], [3.59, 4.19, 20.74], [3.59, 7.24, 20.74], [0.18, 5.72, 21.46], [5.4, 0.03, 21.51], [5.4, 3.78, 21.51], [4.82, 1.91, 21.65], [2.59, 5.72, 22.64], [1.22, 0.26, 22.81], [1.22, 3.55, 22.81], [4.37, 7.36, 23.35], [4.38, 4.06, 23.34], [3.03, 1.86, 23.58], [0.74, 5.72, 24.47], [0.18, 7.57, 24.69], [0.28, 3.81, 24.57], [5.45, 1.91, 24.68], [2.04, 3.53, 25.38], [1.95, 0.28, 25.5], [4.99, 4.26, 26.26], [4.79, 7.25, 26.28], [2.69, 5.73, 27.03], [2.99, 0.16, 27.12], [3.26, 3.83, 26.85], [3.54, 1.91, 26.74], [0.39, 5.77, 28.01], [1.61, 0.53, 28.4], [3.49, 3.6, 28.66], [3.47, 1.25, 50.38], [1.77, 0.53, 50.86], [0.86, 1.08, 49.13], [4.62, 0.45, 49.1], [3.66, 1.08, 47.49], [1.79, 0.46, 47.5], [0.85, 1.08, 45.9], [4.6, 0.46, 45.89], [3.66, 1.08, 44.29], [1.79, 0.46, 44.29], [0.85, 1.08, 42.69], [4.6, 0.46, 42.68], [3.66, 1.08, 41.08], [1.79, 0.46, 41.08], [0.85, 1.08, 39.48], [4.6, 0.46, 39.48], [3.66, 1.08, 37.87], [1.79, 0.46, 37.87], [0.85, 1.08, 36.27], [4.6, 0.46, 36.27], [3.66, 1.08, 34.64], [1.79, 0.46, 34.64], [0.85, 1.1, 33.01], [4.59, 0.46, 33.02], [3.65, 1.05, 31.38], [1.76, 0.5, 31.38], [0.93, 1.08, 29.61], [4.58, 0.49, 29.58], [5.34, 3.79, 50.38], [3.64, 3.07, 50.86], [2.73, 3.62, 49.13], [0.88, 2.99, 49.1], [5.53, 3.62, 47.49], [3.66, 3.0, 47.5], [2.72, 3.62, 45.9], [0.86, 3.0, 45.89], [5.53, 3.62, 44.29], [3.66, 3.0, 44.29], [2.72, 3.62, 42.69], [0.86, 3.0, 42.68], [5.53, 3.62, 41.08], [3.66, 3.0, 41.08], [2.72, 3.62, 39.48], [0.86, 3.0, 39.48], [5.53, 3.62, 37.87], [3.66, 3.0, 37.87], [2.72, 3.62, 36.27], [0.86, 3.0, 36.27], [5.53, 3.62, 34.65], [3.67, 3.0, 34.66], [2.74, 3.61, 33.05], [0.87, 3.01, 33.03], [5.57, 3.59, 31.39], [3.71, 2.99, 31.43], [2.76, 3.71, 29.93], [0.91, 3.08, 29.69], [1.6, 6.33, 50.38], [5.51, 5.61, 50.86], [4.59, 6.16, 49.13], [2.75, 5.53, 49.1], [1.79, 6.16, 47.49], [5.53, 5.55, 47.5], [4.59, 6.16, 45.9], [2.73, 5.54, 45.89], [1.79, 6.16, 44.29], [5.53, 5.54, 44.29], [4.59, 6.16, 42.69], [2.73, 5.54, 42.68], [1.79, 6.16, 41.08], [5.53, 5.54, 41.08], [4.59, 6.16, 39.48], [2.73, 5.54, 39.48], [1.79, 6.16, 37.87], [5.53, 5.54, 37.87], [4.59, 6.16, 36.27], [2.73, 5.54, 36.27], [1.78, 6.16, 34.69], [5.53, 5.54, 34.68], [4.57, 6.16, 33.11], [2.71, 5.54, 33.11], [1.73, 6.22, 31.6], [5.54, 5.52, 31.51], [4.35, 6.38, 30.31], [2.65, 5.63, 30.02]], "largest_force_eV_per_A": 0.089}, "notes_on_the_results": {"warnings": ["The joined cell has rearranged, moving an atom of O in SrTa₂O₆ by 1.9 Å, and another search could end elsewhere."]}, "run_times": ["structure search with the learned potential PET-MAD and D3 (156 atoms): 362 s on 16 vCPUs (AMD EPYC).", "r²SCAN+rVV10 potentials and edges of a bulk crystal in our DFT code, 2 runs (2 to 36 atoms): 6 to 10 s each on 16 vCPUs (AMD EPYC, Intel Xeon).", "HSE06 band edges of a bulk crystal in our DFT code (36 atoms): 20 s on 60 vCPUs (AMD EPYC).", "HSE06 band edges of a bulk crystal in our DFT code (2 atoms): 7 s on 16 vCPUs (Intel Xeon).", "r²SCAN+rVV10 relaxation of a slab in our DFT code, 3 runs (72 to 156 atoms): 69 to 635 s each on 16 vCPUs (AMD EPYC, Intel Xeon).", "r²SCAN+rVV10 single point of a slab in our DFT code, 3 runs (72 to 156 atoms): 35 to 206 s each on 16 vCPUs (AMD EPYC, Intel Xeon)."]}